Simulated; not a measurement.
{"film": "amorphous In–Ga–Zn oxide (In:Ga:Zn = 1:2:1)", "defect": "one added Cl", "series": "Added Cl atoms in amorphous In–Ga–Zn oxide (In:Ga:Zn = 1:2:1), from site to site", "method": "Plane-wave PAW DFT in our DFT code, at the one k-point (¼, ¼, ¼) and at the film's own fixed lattice. r²SCAN found the structures, with the middle of a smooth cutoff at 330 eV in the searches and then at 540 eV. HSE06, DD-PBE0 and HISS are single points at those structures, at 510 eV. DD-PBE0 has 1/ε∞ = 0.287 of exact exchange, by the film's calculated ε∞, and HISS is a double range-separated hybrid. An even number of electrons was relaxed without spin, and then tested for a lower magnetic state in r²SCAN, but not in the hybrids. \"HSE06, relaxed\" is no single point, but has each structure converged again in HSE06. At each charge DFT relaxed starting structures about the site. Where a first round of those gave a form of the wanted sort, with an even number of electrons, a learned potential proposed more. The lowest form of that sort was taken, which needn't be the lowest in the cell. Where hops were searched, it then settled, step by step, into any lower minimum that it reaches with its charge kept, either over less than 0.2 eV or, if that minimum is no hop away, by a way no higher than its lowest hop. The film wasn't annealed about it. Only the ion Cl⁻ was searched, between the film's atoms or in the place of an O that it pushes out. The first starts lay within about 3.5 Å of the chosen O, and were followed wherever they relaxed to. A hop moves the defect by over 1.5 Å, or changes which anions are bonded to each other. It keeps its charge all the way, and in r²SCAN has a barrier back of at least 0.15 eV. Ways on which the charge leaves for a band weren't aimed at, and don't count. A move of under 2.5 Å counts only if the ion both loses a metal and gains one. Changing places with an O was hardly searched. A hop may only cross the void that it's in, and leaving that can take several times as much, so the lowest doesn't show how mobile it is. A hop's barrier is r²SCAN's highest saddle over the start, with no zero-point energy or correction for images. Where it has several, those within 0.1 eV of that one were tested too, and some lower ones, as where its prefactor is large. Its rate adds the waiting time over any of them that lengthens the wait by a quarter or more in some method. An untested one may still be the slowest. A rate is along that one way, and counts no time in any minimum but the start. A hop's end may fall further. A single hop may be undone, so these aren't the activation energies of diffusion. Climbing-image nudged elastic bands (NEBs) ran towards the likeliest neighbouring minima. A saddle was sought at each hump, and any that converged was relaxed down both sides, until saddles, or NEBs with no hump, joined the two ends, or a few rounds had run. The lowest hops found are given, with each sort of end in turn. Rates are from harmonic transition-state theory with quantum modes and no thermal expansion, times Skodje and Truhlar's tunnelling factor for a parabolic barrier. A prefactor is one saddle's rate divided by exp(−barrier/kT), so it includes the zero-point energy, which the barrier leaves out. Every method's rate has r²SCAN's prefactor, in which any other mode within 15 cm⁻¹ of zero counts as 15. The modes are the whole cell's, at the lower cutoff. Structures and charges are r²SCAN's. A way that was still unjoined after a few rounds of NEBs was dropped, unless those put it under every joined hop, in which case more were run. In, Ga and Zn count as bonded to O, F or N within 2.65, 2.35 and 2.5 Å, and to Cl within 0.35 more. Two anions are bonded within 2.1 Å, or 2.3 with Cl. A metal's count of O leaves out an added O₂. Its bond to O is broken or made if it passes that length by 0.15 Å on both sides.", "film's_making": "The film is modelled by 8 cubic, periodic and stoichiometric cells of 171 atoms, with no surface and no hydrogen of their own. A learned potential cooled each from a melt, at 10 K/ps from 1,900 to 700 K, at no pressure. r²SCAN relaxed the cells to zero pressure, though a cube keeps a shear stress of about 1 GPa, and aged them: it put a vacancy (neutral, and +2) or a proton at each O, or a hydride beside each metal atom, relaxed, undid that and relaxed again, and kept any form that was over 0.04 eV lower with no O–O or metal–metal bond. A wider search can still find lower ones. A sputtered or ALD film isn't made so, and its structure may differ.", "known_errors": "At 14 sites of seven such defects in two compositions, r²SCAN's search was repeated with about twice the starts and paths. Two, of F and Cl in an O's place, found lower starts and hadn't ended. Of the others' 14 lowest barriers, eight stayed within 0.05 eV, and six fell, by 3 to 23%, so a lower hop is often missed. Converged again in cells four times as large, in r²SCAN at the lower cutoff, 13 barriers moved by 0.06 eV (root mean square; 4% of their mean), and one of them by about 20%. Another, which moves 26 atoms, didn't converge there. At the same structures, 94 r²SCAN barriers, none of them O₂'s, differed in VASP by 0.05 eV (root mean square; 4% of their mean), and the oxide ion's by 9%. Against the RPA at the same structures, 131 barriers of F, Cl, N₂ and the oxide ion differed by 8% in r²SCAN, 4% in HSE06, 5% in DD-PBE0 and 14% in HISS (root mean squares, over their mean of 1.3 eV). These defects' prefactors weren't tested, and nor was the harmonic approximation.", "lab_check": "We know of no measured barrier or rate that is surely this defect's, so these values are unchecked.", "cell": {"atoms": "In18 Ga36 Zn18 O99", "side_Å": 12.88, "film's_density_g/cm³": 5.66}, "site": "cell 2, site 126, an O that was chosen at random, apart from its cell's others", "charges": [{"charge": "−1", "start": {"it_is": "a chloride ion", "its_anions": [{"atom": "Cl", "its_metals_(and_how_many_O_each_has)": "In at 2.56 Å (4 O), In at 2.68 Å (5 O)", "Bader_charge_e": -0.67}]}, "search": "42 relaxations at neighbouring places, 63 NEBs and 31 saddles, some of which may be the same", "hops": [{"hop": "Cl moves to another place", "its_move_Å": 3.82, "its_metals": {"kept": "In", "lost": "In", "gained": "Zn"}, "saddles_on_the_way": 5, "film's_change": {"furthest_move": "Cl by 3.82 Å", "move_over_0.5_Å": "1 Cl, 8 O, 1 Ga, 3 Zn and 1 In", "bonds_broken": "4 In–O, 4 Ga–O and 4 Zn–O", "bonds_made": "3 In–O, 1 Ga–O and 6 Zn–O"}, "saddle": {"its_unstable_mode_moves_most": "O", "its_anions": [{"atom": "Cl", "its_metals_(and_how_many_O_each_has)": "In at 2.56 Å (4 O), In at 2.79 Å (5 O)", "Bader_charge_e": -0.67}], "moving_O's_metals": "Ga at 1.87 Å (4 O), In at 2.08 Å (6 O), Ga at 2.33 Å (5 O)", "atoms_within_3.5_Å_of_the_moving_O_xyz": "O 0.00 0.00 0.00; Ga 0.12 1.62 0.92; In 0.93 -0.06 -1.86; Ga 1.23 -0.84 1.79; Zn -1.85 -1.48 0.98; O 1.58 1.03 1.91; O -0.35 -1.80 2.03; O -1.23 1.63 2.17; O -0.43 -1.78 -2.62; O 0.03 3.25 0.15; O 0.66 2.07 -2.43; O 2.35 -2.12 1.10; O -2.25 -2.57 -0.45; O 2.30 -1.80 -1.92", "imaginary_wavenumber_cm⁻¹": 78}, "end": {"it_is": "a chloride ion", "its_anions": [{"atom": "Cl", "its_metals_(and_how_many_O_each_has)": "In at 2.44 Å (4 O), Zn at 2.63 Å (4 O)", "Bader_charge_e": -0.67}]}, "end_over_the_start_eV": {"r²SCAN": 0.63, "HSE06": 0.55, "DD-PBE0": 0.49, "HISS": 0.32, "HSE06, relaxed": 0.55}, "barrier_eV": {"r²SCAN": 1.67, "HSE06": 1.64, "DD-PBE0": 1.65, "HISS": 1.72, "HSE06, relaxed": 1.62}, "barrier's_range_across_methods": {"eV": 0.1, "percent_of_their_mean": 6}, "zero-point_change_eV": -0.01, "other_saddles_that_slow_it": [{"over_r²SCAN's_highest_eV": {"r²SCAN": -0.14, "HSE06": -0.14, "DD-PBE0": -0.19, "HISS": -0.29}, "imaginary_wavenumber_cm⁻¹": 63, "zero-point_change_eV": 0.01, "prefactor_THz": {"100 °C": 13.0, "250 °C": 15.0, "400 °C": 17.0}}], "rates": {"100 °C": {"prefactor_THz": 51.0, "log10_of_the_rate_per_second": {"r²SCAN": -8.9, "HSE06": -8.4, "DD-PBE0": -8.6, "HISS": -9.6, "HSE06, relaxed": -8.2}, "range_in_decades": 1.3}, "250 °C": {"prefactor_THz": 54.0, "log10_of_the_rate_per_second": {"r²SCAN": -2.4, "HSE06": -2.1, "DD-PBE0": -2.2, "HISS": -2.9, "HSE06, relaxed": -2.0}, "range_in_decades": 0.9}, "400 °C": {"prefactor_THz": 56.0, "log10_of_the_rate_per_second": {"r²SCAN": 1.1, "HSE06": 1.4, "DD-PBE0": 1.3, "HISS": 0.8, "HSE06, relaxed": 1.5}, "range_in_decades": 0.6}}, "notes": ["Its rates count the other saddle given too, while the barrier and the prefactor beside them are those of r²SCAN's highest alone. A height over it is from single points at both saddles, as the search left them, with spin tested only at a narrow gap. Relaxed HSE06 takes HSE06's.", "Much of the cell rearranges on the way, so its barrier and prefactor may depend strongly on the cell's size."]}, {"hop": "Cl moves to another place", "its_move_Å": 3.95, "its_metals": {"kept": "In", "lost": "In", "gained": "GaZn"}, "saddles_on_the_way": 8, "film's_change": {"furthest_move": "Cl by 3.95 Å", "move_over_0.5_Å": "1 Cl, 6 O, 3 Ga, 2 Zn and 1 In", "bonds_broken": "3 In–O, 4 Ga–O and 3 Zn–O", "bonds_made": "2 In–O, 4 Ga–O and 4 Zn–O"}, "saddle": {"its_unstable_mode_moves_most": "Cl", "its_anions": [{"atom": "Cl", "its_metals_(and_how_many_O_each_has)": "Ga at 2.42 Å (4 O), In at 2.52 Å (4 O), In at 2.60 Å (6 O), Zn at 2.67 Å (4 O)", "Bader_charge_e": -0.67}], "atoms_within_3.5_Å_of_the_moving_Cl_xyz": "Cl 0.00 0.00 0.00; Ga -1.15 1.89 -0.98; In 1.69 -1.81 0.47; In 1.13 1.78 1.51; Zn -2.38 -1.20 0.16; O 1.86 -0.31 1.92; O -2.50 0.51 -1.05; O -1.01 -2.58 0.08; O -0.45 1.05 -2.54; O 0.19 2.86 -0.25; O 1.41 -2.56 -1.45; O -2.85 0.15 1.70; O -0.46 1.90 2.85; Zn 2.80 1.60 -1.34", "imaginary_wavenumber_cm⁻¹": 53}, "end": {"it_is": "a chloride ion", "its_anions": [{"atom": "Cl", "its_metals_(and_how_many_O_each_has)": "In at 2.49 Å (5 O), Zn at 2.62 Å (4 O), Ga at 2.65 Å (4 O)", "Bader_charge_e": -0.69}]}, "end_over_the_start_eV": {"r²SCAN": 2.07, "HSE06": 1.89, "DD-PBE0": 1.85, "HISS": 1.74, "HSE06, relaxed": 1.89}, "barrier_eV": {"r²SCAN": 2.4, "HSE06": 2.23, "DD-PBE0": 2.19, "HISS": 2.09, "HSE06, relaxed": 2.22}, "barrier's_range_across_methods": {"eV": 0.31, "percent_of_their_mean": 14}, "zero-point_change_eV": 0.06, "other_saddles_that_slow_it": [{"over_r²SCAN's_highest_eV": {"r²SCAN": -0.04, "HSE06": -0.06, "DD-PBE0": -0.08, "HISS": -0.2}, "imaginary_wavenumber_cm⁻¹": 42, "zero-point_change_eV": 0.07, "prefactor_THz": {"100 °C": 1.5, "250 °C": 2.4, "400 °C": 2.9}}], "rates": {"100 °C": {"prefactor_THz": 2.6, "log10_of_the_rate_per_second": {"r²SCAN": -20.2, "HSE06": -17.8, "DD-PBE0": -17.2, "HISS": -15.8, "HSE06, relaxed": -17.7}, "range_in_decades": 4.4}, "250 °C": {"prefactor_THz": 3.7, "log10_of_the_rate_per_second": {"r²SCAN": -10.8, "HSE06": -9.0, "DD-PBE0": -8.6, "HISS": -7.6, "HSE06, relaxed": -9.0}, "range_in_decades": 3.2}, "400 °C": {"prefactor_THz": 4.4, "log10_of_the_rate_per_second": {"r²SCAN": -5.6, "HSE06": -4.2, "DD-PBE0": -3.9, "HISS": -3.0, "HSE06, relaxed": -4.2}, "range_in_decades": 2.6}}, "notes": ["Its rates count the other saddle given too, while the barrier and the prefactor beside them are those of r²SCAN's highest alone. A height over it is from single points at both saddles, as the search left them, with spin tested only at a narrow gap. Relaxed HSE06 takes HSE06's.", "Much of the cell rearranges on the way, so its barrier and prefactor may depend strongly on the cell's size."]}], "barriers_of_the_other_hops_that_were_found,_in_r²SCAN_at_the_lower_cutoff_eV": [3.25], "notes": ["While its hops were searched, it settled 0.15 eV under the first search's lowest form, in r²SCAN, and they start from there."]}], "note_on_the_runs": "A run of rough relaxations has up to four, with the time of all and the steps of the longest.", "run_times": ["rough r²SCAN relaxations of a search, in our DFT code, 12 runs (172 atoms): 110 to 1,592 s each on 4 vCPUs (AMD EPYC, AMD EPYC 9755, Intel Xeon).", "rough r²SCAN bands, with their saddles and descents, in our DFT code, 63 runs (172 atoms): 207 to 5,196 s each on 4 vCPUs (AMD EPYC, AMD EPYC 9755, Intel Xeon).", "r²SCAN saddle search and single point, in our DFT code, 2 runs (172 atoms): 216 to 316 s each on 8 vCPUs (AMD EPYC, Intel Xeon).", "single points in HSE06, DD-PBE0, HISS, with the search for lower states, in our DFT code, 4 runs (172 atoms): 39 to 40 s each on one H100.", "HSE06 saddle search and single point, in our DFT code, 2 runs (172 atoms): 33 to 35 s each on one H100.", "r²SCAN relaxation and single point, in our DFT code, 2 runs (172 atoms): 185 to 278 s each on 8 vCPUs (AMD EPYC, Intel Xeon).", "HSE06 relaxation and single point, in our DFT code, 2 runs (172 atoms): 25 s each on one H100.", "the whole cell's rough r²SCAN force constants, by finite differences, in our DFT code, 6 runs (172 atoms): 176 to 222 s each on one H100.", "single points in r²SCAN, HSE06, DD-PBE0, HISS, with the search for lower states, in our DFT code, 5 runs (172 atoms): 44 to 50 s each on one H100."]}